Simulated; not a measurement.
{"what": "One Ar atom of 50 eV hits α-quartz SiO₂(0001) with 9.7 geminal silanols per nm², after adding 5.6 HF per nm², along the normal, as an ion from a plasma would", "aimed_at": "a point 0.1 Å from the highest Si atom", "series": "Other records change one of the energy, the projectile, the angle, the aim and the surface.", "method": "Born–Oppenheimer dynamics on r²SCAN forces from plane-wave PAW DFT in VASP, at a cutoff of 400 eV, with the PAW files Si_GW, O_GW_new, H_GW, F_GW_new and Ar_GW, the Γ point, Gaussian smearing of 0.08 eV and no dipole correction. Our script moved the atoms by velocity Verlet, with a varying time step. The slab was relaxed in r²SCAN, to forces of 0.04 eV/Å, and starts at rest, with no thermal or zero-point motion. The Ar arrives as a neutral atom with 50 eV far from the surface, and stands for an ion that has been neutralised on its way in. The atoms at the slab's back are on weak springs, with friction and a mass of at least 16 daltons, so that they take up the shock as a deep solid would. Atoms over 4.8 Å to the side of the first contact have a weaker friction, which takes up what would have spread sideways, unless the projectile has touched them or they're off their sites. Spin-polarised states are tried as atoms come loose. They're also tried every 70 steps while a bond is broken. From 78 fs on, up to 32 more trials come every four steps while a recoil of B, C, N, O, S, Se, Mo or W that has been torn from its bonds has no moment, or has come back with a high spin (when a lower one is tried), and up to 20 of them every ten steps while a bond is broken and there's no spin. A torn recoil counts as loose. If a trial's state is lower, and the atom or group that gains the moment is loose, that gets the difference back as motion, having been pulled back by too high a state. Otherwise the difference is lost. Whatever comes clear of the slab is taken out of the cell, and its energy is corrected for the rest of its way by calculating it and the slab apart. The run ends 60 fs after the last atom had 1 eV or was on its way out, or at a limit of time or steps. It goes on for up to 510 fs after the hardest collision while a halogen, or a projectile heavier than He, is driven in and most of the energy is potential, since it may then rebound. This one reached its limit at 244 fs, and was continued while something was on its way out, for up to half as long again. If a bond has changed, an atom other than H is over 2 Å from its place, or the slab has gained or lost an atom, it's then relaxed with its back held, which is a sudden quench.", "surface": "The slab was cut from the bulk crystal, with five planes of Si. Its lowest layers are held at the bulk's places, and their cut bonds are capped with OH. Its top was annealed with the learned potential PET-MAD-S 1.6, and r²SCAN+rVV10 then chose among several forms. The modified layer is the lowest of 10,152 structures that a search on learned potentials tried, of which r²SCAN+rVV10 in our DFT code relaxed and ranked the best. It needn't be the form that a plasma leaves. The cell is Si₃₅O₈₄F₈H₃₆, over 144 Å², and 12.6 Å thick. Here only 49 atoms count as its back, and the rest are free. Before the impact, as judged by distance, 8 of the cell's 8 F atoms are already bonded to the host (as 5 SiF and 1 SiF₃), and these molecules or ions lie loose on it: 6 H₂O and 1 H₃O.", "known_errors": "This is one trajectory, and no yield or mean. The first collision changes smoothly with the aim and the energy, but what leaves and what damage stays can change wholly with a shift of a few tenths of an Å, as a real surface's vibrations would bring. The surface is undamaged, where one under a plasma is soon disordered. The electrons stay in their ground state, so an ion's neutralisation energy and any heating of the electrons are left out. Along the part of its path that lies no more than 1 Å outside the slab, Lindhard and Scharff's formula puts the projectile's loss to them at 1.6 eV (3% of its energy), which is only a rough guide for so slow an atom, and ignores the slab's gap, which should lessen it. The usual cells' sizes and frictions were tested with the learned potential NEP89 and a ZBL repulsion, on 780 impacts of Ar at 25 to 75 eV on 13 surfaces, against cells of about 800 to 1,500 atoms, which for the amorphous ones were wider but no deeper. The projectile's fate was the same in 97%, and the energy that it kept differed by a mean 0.4% of the impact's. Where either cell lost an atom off its top, both lost as many in about 70%. The counts of broken bonds differed by 28% of their mean. This sort of impact hasn't been checked against measurements.", "doubts": ["Some of these results are doubtful; see the notes after them."], "depths": "Depths count down from the host's top, which is the highest atom of its own elements in the slab at rest, outside any loose molecule, and are negative above that. Bonds are judged by distance.", "first_atoms_near_the_line_of_flight_in_r²SCAN": [{"atom": "O", "depth_Å": -3.08, "off_the_line_by_Å": 0.63, "bonded_to": "3 H", "its_shortest_bond_Å": 1.0, "Bader_charge_e": -1.38}, {"atom": "H", "depth_Å": -2.63, "off_the_line_by_Å": 0.63, "bonded_to": "1 O", "its_shortest_bond_Å": 1.03, "Bader_charge_e": 0.71}, {"atom": "H", "depth_Å": -2.64, "off_the_line_by_Å": 1.14, "bonded_to": "1 O", "its_shortest_bond_Å": 1.16, "Bader_charge_e": 0.67}, {"atom": "H", "depth_Å": -2.74, "off_the_line_by_Å": 1.54, "bonded_to": "1 O", "its_shortest_bond_Å": 1.0, "Bader_charge_e": 0.72}], "outcome_in_r²SCAN": "The Ar is reflected, and keeps 1.82 eV (3.6% of its energy). Knocked off the top: H₂O (loose before the impact), H₂O (from the loose H₃O) and H₂O (loose before the impact). Once relaxed, atoms of the slab that have moved by over 1 Å: 4 O, 2 F and 14 H (the deepest began 0.4 Å beneath the host's top), of which 3 took a like atom's place (3 with no change of bonds, as when a group turns). The furthest move is 8.03 Å. Bonds between its remaining atoms that are broken: 1 Si–F. New ones: 1 F–H (0.95 Å). Still in the cell, but no longer within a bond's length of the slab: HF.", "the_trajectory_in_r²SCAN": {"fs": 246, "steps": 403, "the_projectile's_greatest_depth_Å": -0.73, "its_closest_approaches_Å": {"F": 1.93, "H": 1.53, "O": 1.48, "Si": 3.13}, "what_came_clear": [{"what": "H₂O (loose before the impact)", "through": "the top", "clear_after_fs": 129, "from_depths_Å": [-1.7, -0.9, -1.7], "kinetic_energy_far_away_eV": 2.92, "degrees_from_the_normal": 49, "cost_of_the_rest_of_its_way_when_taken_out_eV": 0.09, "kinetic_energy_of_spinning_and_vibrating_then_eV": 0.17}, {"what": "H₂O (from the loose H₃O)", "through": "the top", "clear_after_fs": 211, "from_depths_Å": [-3.1, -2.6, -2.7], "kinetic_energy_when_taken_out_eV": 1.6, "degrees_from_the_normal_then": 47, "kinetic_energy_of_spinning_and_vibrating_then_eV": 0.72, "note": "It was taken out together with another H₂O, though on a wide surface they'd be over 6 Å apart. The rest of their way, as a pair, costs 0.07 eV, and whether they get away was judged by their common motion along the normal."}, {"what": "H₂O (loose before the impact)", "through": "the top", "clear_after_fs": 211, "from_depths_Å": [-1.9, -1.8, -1.0], "kinetic_energy_when_taken_out_eV": 0.87, "degrees_from_the_normal_then": 27, "kinetic_energy_of_spinning_and_vibrating_then_eV": 0.69, "note": "It was taken out together with another H₂O, though on a wide surface they'd be over 6 Å apart. The rest of their way, as a pair, costs 0.07 eV, and whether they get away was judged by their common motion along the normal."}, {"what": "Ar", "through": "the top", "clear_after_fs": 246, "kinetic_energy_far_away_eV": 1.82, "degrees_from_the_normal": 26, "turned_by_degrees": 154, "cost_of_the_rest_of_its_way_when_taken_out_eV": 0.01}], "greatest_kinetic_energy_of_one_of_the_slab's_atoms_eV": {"Si": {"in_the_trajectory": 2.91, "from_a_head-on_collision_of_two_free_atoms": 48.48}, "O": {"in_the_trajectory": 21.19, "from_a_head-on_collision_of_two_free_atoms": 40.84}, "H": {"in_the_trajectory": 3.04, "from_a_head-on_collision_of_two_free_atoms": 4.8}, "F": {"in_the_trajectory": 7.33, "from_a_head-on_collision_of_two_free_atoms": 43.68}}, "where_the_energy_is_at_the_end_eV": {"the_motion_of_all_that_left": 8.72, "the_motion_of_all_that_stayed": 14.52, "potential_energy": 18.03, "taken_up_by_friction": 10.44, "lost_by_the_total's_error": -1.7}, "some_steps": {"columns": ["fs", "the projectile's depth, Å", "its kinetic energy, eV", "its nearest atom, Å", "the slab's kinetic energy, eV", "the potential energy, eV"], "rows": [[0.8, -6.35, 49.99, "O 3.33", 0.0, 0.0], [5.0, -5.7, 49.82, "O 2.69", 0.0, 0.17], [9.2, -5.06, 48.15, "O 2.08", 0.04, 1.77], [13.5, -4.43, 39.07, "O 1.59", 1.69, 9.22], [16.1, -4.09, 29.45, "O 1.48", 7.36, 13.2], [19.1, -3.77, 21.85, "O 1.58", 16.93, 11.18], [25.7, -3.2, 16.78, "H 1.95", 23.29, 9.85], [33.1, -2.65, 14.39, "O 2.00", 21.67, 13.92], [48.7, -1.63, 11.58, "F 1.99", 21.9, 16.58], [99.0, -0.74, 0.41, "F 2.89", 24.5, 24.26], [202.9, -1.73, 1.71, "H 2.52", 19.44, 18.96], [243.6, -2.81, 1.84, "O 3.69", 15.77, 16.82]]}}, "the_hardest_collision": {"about": "The step with the greatest force on the projectile, before anything had left. Its potential energy counts from the slab at rest and the projectile far away, and is a single point in each method on r²SCAN's structures.", "fs": 16.1, "depth_Å": -4.09, "nearest_atom": "O", "distance_Å": 1.48, "r²SCAN_force_eV_per_Å": 35.6, "the_projectile's_kinetic_energy_eV": 29.45, "potential_energy_eV": {"r²SCAN": 13.2, "r²SCAN+rVV10": 13.1, "PBEsol": 12.38, "RPBE": 13.34, "HSE06": 13.26}, "the_methods'_spread": "0.96 eV, which is 2% of the impact's energy"}, "afterwards": {"about": "The slab was relaxed in r²SCAN to forces of 0.07 eV/Å, which can leave a few tenths of an eV of strain. The lasting energy is that of this slab, and of each atom or group that was taken out, relaxed and at rest, over the untouched slab's and the free projectile's. The other methods' are single points on r²SCAN's structures.", "lasting_energy_eV (negative is downhill)": {"r²SCAN": 2.17, "r²SCAN+rVV10": 2.53, "PBEsol": 2.43, "RPBE": 0.81}, "methods_on_its_sign": "they agree", "starting_places_with_no_like_atom_within_1_Å": "7 O, 1 F and 18 H", "the_furthest_moves_of_over_1_Å": ["H from 1.53 5.67 0.77 to -2.41 12.65 1.24", "O from 0.90 5.40 1.47 to -2.18 12.51 2.19", "H from 0.01 5.66 1.14 to -2.28 11.55 2.32", "H from -1.92 -0.43 1.27 to -3.68 2.52 3.84", "O from -2.19 0.03 2.10 to -4.30 3.26 3.80", "O from 3.31 1.46 1.73 to 6.55 2.78 2.09", "H from -2.57 0.92 1.79 to -3.92 3.86 3.11", "H from 3.92 1.76 2.43 to 7.23 2.81 2.82", "H from 2.51 2.06 1.78 to 5.78 2.20 2.33", "F from -0.43 1.07 0.04 to -3.20 1.56 1.50"]}, "starting_structure": {"about": "36 atoms at and beneath the first contact, relaxed in r²SCAN. All places are in Cartesian Å, with x and y from the aim, and z from the host's top. The line of flight crosses x = y = 0 at z = -1.11.", "cell": [[6.439, 11.153, 0.0], [-12.878, 0.0, 0.0], [0.0, 0.0, 26.6]], "r²SCAN_gap_on_these_k-points_eV": 6.23, "atoms": ["O -0.06 0.62 3.08", "H 0.20 1.53 2.74", "H -1.09 0.35 2.64", "H 0.63 -0.01 2.63", "O -2.19 0.03 2.10", "O 1.74 -0.82 1.93", "H 2.48 -0.18 1.82", "H -2.57 0.92 1.79", "H 2.51 2.06 1.78", "O 0.94 2.74 1.74", "O 3.31 1.46 1.73", "H 0.93 3.75 1.68", "O -2.88 2.48 1.37", "H -1.92 -0.43 1.27", "H 1.58 -1.17 1.03", "H 0.55 2.44 0.89", "H -2.30 2.73 0.64", "H 3.95 1.58 0.10", "F -0.43 1.07 0.04", "F 3.84 -0.77 -0.04", "F -1.03 -1.12 -0.08", "O -0.30 -3.74 -0.14", "H -0.49 -2.77 -0.17", "F -4.31 0.44 -0.75", "F -0.79 3.55 -0.76", "F 1.07 -1.16 -0.91", "Si -0.09 -0.03 -1.11", "O 1.89 -3.79 -1.80", "O 1.00 0.98 -1.87", "O -2.71 -2.21 -1.87", "O -1.18 -0.15 -2.35", "O 3.48 -1.82 -2.39", "Si -2.19 -1.20 -3.02", "Si 1.43 1.96 -3.04", "O 1.12 -2.08 -3.69", "O 0.14 2.72 -3.70"]}, "notes_on_the_results": {"doubts": ["The total energy rose by up to 1.70 eV (3% of the impact's energy).", "The run reached its limit of steps at 244 fs, and was stopped at 246, while an atom was still fast or loose or might rebound, so more might yet have happened."]}, "run_times": ["r²SCAN relaxation in VASP (163 atoms): 2,503 s on 32 vCPUs (AMD EPYC).", "single points of a free atom or molecule in VASP, in several spin states (r²SCAN), 5 runs (1 to 6 atoms): 32 to 83 s each on 16 vCPUs (AMD EPYC, Intel Xeon).", "a leg of a r²SCAN trajectory in VASP, 8 runs (164 atoms): 804 to 7,452 s each on 32 vCPUs (AMD EPYC, Intel Xeon).", "single points in VASP (r²SCAN, r²SCAN+rVV10, PBEsol, RPBE), 3 runs (154 to 164 atoms): 298 to 476 s each on 32 vCPUs (AMD EPYC, Intel Xeon).", "single points of a free atom or molecule in VASP, in several spin states (r²SCAN, r²SCAN+rVV10, PBEsol, RPBE), 4 runs (1 to 3 atoms): 54 to 86 s each on 16 vCPUs (AMD EPYC, Intel Xeon).", "r²SCAN relaxation in VASP, after an impact, 3 runs (154 atoms): 3,289 to 4,887 s each on 32 vCPUs (AMD EPYC).", "r²SCAN relaxation in VASP, after an impact, 3 runs (3 atoms): 83 to 179 s each on 4 vCPUs (AMD EPYC, Intel Xeon).", "r²SCAN single point in VASP, with Bader's charges by critic2 (163 atoms): 292 s on 32 vCPUs (Intel Xeon).", "single points in VASP (r²SCAN, HSE06), 2 runs (163 to 164 atoms): 1,276 to 1,282 s each on 32 vCPUs (AMD EPYC, Intel Xeon).", "single points of a free atom or molecule in VASP, in several spin states (r²SCAN, HSE06) (1 atoms): 52 s on 16 vCPUs (AMD EPYC)."]}